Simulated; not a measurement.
{"property": "nucleation of a metal on a surface: a small cluster, flat against heaped", "metal": "Ag", "atoms": 4, "substrate": "Cu(111)", "series": ["Ag clusters on Cu(111), by the number of atoms", "Clusters of 4 atoms on Cu(111), by the metal", "Clusters of 4 Ag atoms, by the substrate"], "slab": "The slab was cut from the bulk crystal, and its lowest 32 atoms are held. Its cell has 64 atoms.", "method": "Plane-wave PAW DFT, with a dipole correction, a 3×3 k-mesh and 0.15 eV of Gaussian smearing, from which the energies are extrapolated to none. r²SCAN+rVV10 (cutoff 450 eV) chose the structures. RPBE (420 eV) and PBEsol (420 eV) relaxed those again wherever they give a value, with no wider search. Each of these has its own lattice constant. In the DFT code each final energy had a search for lower electronic states with collinear spins, which doesn't try every magnetic order. There is no spin–orbit, zero-point or thermal term, and no vibrations were calculated. The free atom is in each method's lowest state, which needn't be the real atom's.", "search": "The learned potentials PET-MAD-S v1.6.0 and PET-OMat-S v1.0.0 (with D3) relaxed 200 random, grown and altered starts, and any that split or came within 4.3 Å of its periodic image was dropped. r²SCAN+rVV10 at 450 eV on a 2×2 k-mesh shifted off Γ began to relax 17 of their low structures, and went on with 8, of which 4 had the full settings. A potential also chose some of the relaxations' steps, but every structure here ends on DFT's own forces (at most 0.06 eV/Å, or 0.08 in the other relaxed methods).", "definitions": "A cluster is heaped if an atom sits on top of others, or stands over 1.2 Å above one and clearly further from the slab, so an upright one counts. Any other is called flat, and can be tilted, puckered or even three-dimensional. Either may be a saddle. One under which a bond of the slab has parted counts apart, as reacted. Reactions, alloying and defects weren't searched for. But for their difference, the energies are of the lower of flat and heaped, and a positive binding is a gain.", "known_errors": "This method missed our own marks against measurements. In r²SCAN+rVV10, dimers' binding on metals had a median error of 47% (0.09 eV; always guessing the measured median gives 34%), too strong in 6 of 14, with the right sign in 10 of 11 changes over 0.1 eV. Lone atoms' binding, nearly all on metals, had a median error of 26% (0.53 eV; always guessing the measured median gives 15%), too strong in 21 of 26, with the right sign in 48 of 62 changes over 0.1 eV. Whether the flat cluster of six is the lower gave the observed wetting in 50 of 59 pairs, and wrongly said 'wets' in 9 and 'does not wet' in 0, while guessing that metals alone are wetted gets 50. No nitride, silica or passivated face was among these. A search of twice the effort from another seed, on 25 random pairs of this sort, ended over 0.1 eV lower for 8 of 129 structures and as much higher for 1 (by at most 1.2 eV, or 11% of that one's binding against free atoms). It found 6 forms that the first hadn't, and missed 3. With a denser mesh (and a metal one layer thicker) or a wider sheet, the binding per atom of 12 clusters of four against free atoms moved by at most 0.09 eV (2%). Heaped less flat moved by at most 0.11 eV (10% of its mean size), but for one case whose new search missed the lowest heap, by 2.0 eV.", "energies_eV": {"heaped less flat, for the whole cluster (positive if flat is lower)": {"r²SCAN+rVV10": 0.74, "RPBE": 0.35, "PBEsol": 0.66}, "binding per atom, against lone adatoms": {"r²SCAN+rVV10": 0.14, "RPBE": 0.03, "PBEsol": 0.16}, "binding of the last atom, against a lone adatom": {"r²SCAN+rVV10": 0.28, "RPBE": 0.13, "PBEsol": 0.31}, "energy per atom over the bulk metal": {"r²SCAN+rVV10": 0.3, "RPBE": 0.14, "PBEsol": 0.3}, "binding per atom, against free atoms": {"r²SCAN+rVV10": 2.87, "RPBE": 1.88, "PBEsol": 2.79}, "binding against two clusters, of 2 and 2 atoms": {"r²SCAN+rVV10": 0.35, "RPBE": 0.11, "PBEsol": 0.4}}, "agreement_on_the_sign": {"heaped less flat, for the whole cluster (positive if flat is lower)": "all 3 methods agree", "binding per atom, against lone adatoms": "too close to tell, as a value is within 0.04 eV of zero"}, "structures_in_r²SCAN+rVV10": {"surface_cell_ang": [[10.07, 0.0], [5.04, 8.72]], "flat": {"shape": "planar", "raised_atoms": 0, "distances_between_neighbours_ang": [2.8, 2.8, 2.82, 2.82, 2.84], "each_atom's_nearest_in_the_slab_ang": ["Cu 2.56, Cu 2.62, Cu 2.66", "Cu 2.55, Cu 2.56, Cu 2.69", "Cu 2.57, Cu 2.62, Cu 2.66", "Cu 2.53, Cu 2.63, Cu 2.64"], "heights_over_the_clean_slab's_highest_atom_but_H_ang": [2.15, 2.13, 2.15, 2.11], "largest_move_of_a_slab_atom_but_H_ang": 0.08, "bader_charge_e": -0.06, "atoms'_Hirshfeld_moments_muB": [0.0, 0.0, 0.0, 0.0], "moment_of_the_cell_muB": 0.0, "work_function_eV": 4.05, "binding_within_the_cluster_lifted_off_and_frozen_eV": 4.79, "binding_of_that_frozen_cluster_to_the_slab_eV": 6.68, "distance_to_its_periodic_image_ang": 6.3, "atoms_from_its_middle_ang": ["Ag 0.71 1.23 0.01", "Ag -2.11 1.21 0.00", "Ag -0.70 -1.24 0.01", "Ag 2.10 -1.20 -0.02"], "nearest_slab_atoms_ang": ["Cu 3.21 -1.86 -2.19", "Cu -3.17 0.33 -2.15", "Cu -1.88 2.58 -2.15", "Cu 0.65 2.58 -2.17", "Cu -1.91 -1.86 -2.16", "Cu 0.66 -1.87 -2.13", "Cu 1.94 0.36 -2.13", "Cu -0.65 0.37 -2.11", "Cu -4.38 2.52 -2.09"]}, "heaped": {"shape": "three-dimensional", "raised_atoms": 1, "distances_between_neighbours_ang": [2.73, 2.73, 2.73, 2.85, 2.85, 2.86], "each_atom's_nearest_in_the_slab_ang": ["Cu 2.57, Cu 2.57, Cu 2.69", "Cu 2.57, Cu 2.57, Cu 2.69", "Cu 4.30", "Cu 2.57, Cu 2.57, Cu 2.68"], "heights_over_the_clean_slab's_highest_atom_but_H_ang": [2.13, 2.13, 4.3, 2.13], "largest_move_of_a_slab_atom_but_H_ang": 0.05, "bader_charge_e": 0.03, "atoms'_Hirshfeld_moments_muB": [0.0, 0.0, 0.0, 0.0], "moment_of_the_cell_muB": 0.0, "work_function_eV": 4.06, "binding_within_the_cluster_lifted_off_and_frozen_eV": 4.15, "binding_of_that_frozen_cluster_to_the_slab_eV": 6.59, "distance_to_its_periodic_image_ang": 7.2, "atoms_from_its_middle_ang": ["Ag 1.43 0.82 -0.54", "Ag -1.43 0.82 -0.54", "Ag 0.00 0.00 1.63", "Ag 0.00 -1.65 -0.54"], "nearest_slab_atoms_ang": ["Cu -1.27 2.21 -2.70", "Cu 1.26 2.21 -2.70", "Cu 2.55 -0.02 -2.70", "Cu 1.28 -2.21 -2.69", "Cu -1.29 -2.21 -2.69", "Cu -2.55 -0.02 -2.69", "Cu 0.00 -0.01 -2.67"]}}, "lone_adatom": {"binding_against_the_free_atom_eV": {"r²SCAN+rVV10": 2.73, "RPBE": 1.85, "PBEsol": 2.62}, "in_r²SCAN+rVV10": {"each_atom's_nearest_in_the_slab_ang": ["Cu 2.54, Cu 2.54, Cu 2.54"], "heights_over_the_clean_slab's_highest_atom_but_H_ang": [2.05], "largest_move_of_a_slab_atom_but_H_ang": 0.03, "bader_charge_e": 0.02, "atoms'_Hirshfeld_moments_muB": [0.0], "moment_of_the_cell_muB": 0.0, "work_function_eV": 4.4}}, "free_atom's_unpaired_electrons": {"r²SCAN+rVV10": 1.0, "RPBE": 1.0, "PBEsol": 1.0}, "bulk_metal_cohesive_energy_eV": {"r²SCAN+rVV10": 3.17, "RPBE": 2.02, "PBEsol": 3.09}, "clean_slab_in_r²SCAN+rVV10": {"work_function_eV": 4.93}, "other_runs": "Those of the lone adatom, the clean slab and the other references are in this pair's record of two atoms, and each smaller cluster's in its own.", "run_times": ["search for a cluster's structures on the learned potential PET-MAD-S v1.6.0 (68 atoms): 454 s on 8 vCPUs (AMD EPYC).", "search for a cluster's structures on the learned potential PET-OMat-S v1.0.0 (68 atoms): 149 s on 8 vCPUs (Intel Xeon).", "r²SCAN+rVV10 points of a first look at a cluster (first steps chosen on PET-MAD-S v1.6.0, corrected to them), in the DFT code, 10 runs (68 atoms): 60 to 120 s each on 8 vCPUs (AMD EPYC, Intel Xeon).", "r²SCAN+rVV10 points of a first look at a cluster (first steps chosen on PET-OMat-S v1.0.0, corrected to them), in the DFT code, 7 runs (68 atoms): 58 to 111 s each on 8 vCPUs (AMD EPYC, Intel Xeon).", "r²SCAN+rVV10 points that relax a cluster, with the search for lower states (first steps chosen on PET-OMat-S v1.0.0, corrected to them), in the DFT code, 3 runs (68 atoms): 353 to 453 s each on 16 vCPUs (AMD EPYC).", "r²SCAN+rVV10 points that relax a cluster, with the search for lower states (first steps chosen on PET-MAD-S v1.6.0, corrected to them), in the DFT code (68 atoms): 420 s on 16 vCPUs (AMD EPYC).", "RPBE points that relax a cluster, with the search for lower states (first steps chosen on PET-OMat-S v1.0.0, corrected to them), in the DFT code, 2 runs (68 atoms): 270 to 303 s each on 16 vCPUs (Intel Xeon).", "PBEsol points that relax a cluster, with the search for lower states (first steps chosen on PET-OMat-S v1.0.0, corrected to them), in the DFT code, 2 runs (68 atoms): 203 to 204 s each on 16 vCPUs (AMD EPYC).", "r²SCAN+rVV10 single points of a cluster lifted off its slab, with the search for lower states, in the DFT code, 2 runs (4 atoms): 53 to 149 s each on 8 vCPUs (Intel Xeon)."]}